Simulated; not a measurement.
{"material": "Fm-3m CaS(100) on Fd-3m Co₃O₄(100)", "family": "junctions of semiconductors and insulators", "design": {"substrate": "Co3O4", "film": "CaS", "fit": 1}, "method": "One abrupt interface between two stoichiometric slabs in vacuum, at 0 K, with the film strained to the substrate. Indices are on the axes of each space group's standard setting. Each crystal was relaxed beforehand in r²SCAN+rVV10 in VASP. The learned potential PET-MAD ranked its faces and endings, and with D3 chose the arrangement, and but for magnetic metals and some other magnets set the film's thinning and inner displacements and each slab's far face, which DFT holds as they are. r²SCAN+rVV10 in our DFT code (PAW, 480 eV, dipole correction) relaxed up to 6 Å on each side of the interface, and the same atoms of each slab alone, for up to three pairs of endings. The values are those of the pair with the highest work of separation less the cost of its two cuts, which is the potential's less what the bare slabs gain in DFT. Band edges are those of the unstrained bulk crystals in HSE06, plus any spin–orbit shift from r²SCAN in VASP, lined up by the atoms' potentials in each slab's middle, and followed to the interface along any field there.", "check_against_measurements": {"summary": "The valence offsets were compared with published measurements on 103 pairs, whatever face was measured, and the conduction offsets on 40, many of them derived from measured gaps. They were 0.91 and 0.93 eV off (root mean square). Half of the valence offsets were within 0.38 eV, but 19 missed by over 1 eV, and the worst by 3.9 eV. Sorted afterwards, those with a face that is said to be made neutral by a partly filled plane, or with a warning of a field, did no better than predicting no change, and those with a gap of over 6 eV were about 1.2 eV off. The work and the dipole are unchecked. About a fifth of the library was added after this comparison: most of its magnets, ordered alloys and semimetals, every crystal of over 24 atoms, and those with Pr, Nd or a noble gas.", "properties": {"valence offset": {"bar": "missed, with a mean error in a change of 0.92 eV, against a bar of 0.35 and 1.76 for predicting no change", "least_change_taken_as_resolved": "0.95 eV"}, "conduction offset": {"bar": "missed, with a mean error in a change of 0.70 eV, against a bar of 0.35 and 1.42 for predicting no change", "least_change_taken_as_resolved": "0.95 eV"}}}, "known_limit": "Our DFT code often warns that a k-mesh, which is shifted off Γ, lacks the crystal's symmetry. For 107 bulk crystals with that warning, the HSE06 gaps were within 0.1 eV of VASP's. Its effect on the slabs is untested.", "warnings": ["HSE06 can miss a magnet's gap by over 1 eV. It makes those of iron(III)'s and chromium(III)'s oxides too wide, and those of manganese(II)'s compounds too narrow.", "Nothing tests how far the two crystals would react in time, or whether this interface could be grown. Other faces, endings or oxygen contents can give very different values."], "caution": "Some of these results are doubtful; see the notes after them.", "substrate": {"formula": "Co3O4", "space_group": "Fd-3m", "lattice_lengths_A": [8.024, 8.024, 8.024], "face": "(100)", "cells_in_the_ending": 1, "outer_planes_before_relaxing": "CoO₂, Co at 1.1 Å, Co₂O₄ at 2.1 Å (the cut goes through a plane of Co₂O₄, and leaves it partly filled, with CoO₂)", "on_the_relaxed_bare_face": "each element's outermost atom lies at a depth of 0.0 Å for O and 0.3 Å for Co", "space_group_note": "The group is that without the spins. The cell was relaxed in a magnetic order of lower symmetry.", "hse06_gap_eV": 3.2, "r2scan_rvv10_gap_without_spin_orbit_coupling_eV": 1.04, "spin_orbit_coupling_included": false, "bare_ionisation_energy_eV": 7.34, "bare_electron_affinity_eV": 4.14}, "film": {"formula": "CaS", "space_group": "Fm-3m", "lattice_lengths_A": [5.684, 5.684, 5.684], "face": "(100)", "cells_in_the_ending": 1, "outer_planes_before_relaxing": "CaS, CaS at 2.8 Å", "on_the_relaxed_bare_face": "each element's outermost atom lies at a depth of 0.0 Å for S and 0.1 Å for Ca", "note": "The lattice lengths are the unstrained crystal's, and the bare levels the strained film's.", "hse06_gap_eV": 3.4, "r2scan_rvv10_gap_without_spin_orbit_coupling_eV": 2.75, "spin_orbit_coupling_included": false, "bare_ionisation_energy_eV": 5.45, "bare_electron_affinity_eV": 2.05}, "fit": "2 cells of CaS(100) on 1 of Co₃O₄(100), with [010] along [011], in 32.2 Å² and 105 atoms; the film is strained by −0.2% and −0.2% in the plane and +0.3% along its normal", "values": {"valence_offset_eV": 0.32, "conduction_offset_eV": 0.52, "work_of_separation_J_per_m2": 1.74, "shortest_distance_across_A": 2.23, "interface_dipole_eV": -1.57, "alignment": "staggered (type II), with the lower conduction edge in Co₃O₄ and the higher valence edge in CaS"}, "standard_errors": {}, "definitions": {"valence_offset_eV": "The film's valence edge less the substrate's.", "conduction_offset_eV": "The film's conduction edge less the substrate's.", "work_of_separation_J_per_m2": "The energy to part the interface into two relaxed slabs, with the film still strained.", "shortest_distance_across_A": "The shortest distance between an atom of the substrate and one of the film.", "interface_dipole_eV": "How far joining raises the film's levels against the substrate's, from where a common vacuum level puts them."}, "search": ["the learned potential PET-MAD, with D3's dispersion, relaxed 32 placings, and has a work of separation of 2.04 J/m² for this one", "Co₃O₄ ends, before relaxing and in one cell of its face, in CoO₂, Co at 1.1 Å, Co₂O₄ at 2.1 Å (the cut goes through a plane of Co₂O₄, and leaves it partly filled, with CoO₂)", "CaS ends, before relaxing and in one cell of its face, in CaS, CaS at 2.8 Å", "the potential has no spin, and was given Ni in place of Co", "in the search, magnetic Co₃O₄ kept its bulk's structure throughout"], "other_endings": [], "bonding": "shortest distance across 2.23 Å (S–Co, the film's atom first); contacts within 1.17 times their covalent radii and 0.7 Å of both atoms' shortest: S–Co 3.1 per nm² at 2.23 Å, Ca–O 9.3 per nm² at 2.23–2.71 Å", "magnetism": ["bulk Co₃O₄ is antiferromagnetic, with 2.5 µB on Co, which came lowest from 2 collinear starts in VASP's r²SCAN before it was relaxed, by 16 meV for each magnetic atom; longer and non-collinear orders weren't tried, and the real crystal's may differ", "in our DFT code's spheres, which differ from VASP's, its magnetic atoms nearest the interface have 2.3 µB on Co, against 2.3 µB on Co at the bare face; inside the slab they have 2.3 µB on Co", "Co₃O₄'s cells are counted as magnetic ones, and its slab's moments needn't cancel", "with spins started as in the bulk, the joined cell has −1.0 µB, and its parts −3.0"], "moments_of_the_structures_atoms_bohr_magnetons": [-0.51, 0.7, 0.01, -2.51, 0.11, -0.02, -0.04, -0.02, -0.09, -0.07, 2.3, -0.06, -0.06, -0.0, -0.0, 0.04, 0.04, -2.34, 0.05, 0.05, -0.0, -0.0, -0.05, -0.05, 2.33, -0.05, -0.05, -0.0, -0.0, 0.05, 0.05, -2.33, 0.05, 0.05, -0.0, -0.0, -0.05, -0.05, 2.33, -0.05, -0.05, -0.0, -0.0, 0.05, 0.05, -2.33, 0.05, 0.05, -0.0, -0.0, -0.05, -0.05, 2.33, -0.05, -0.05, -0.0, -0.0, 0.05, 0.05, -2.33, 0.05, 0.05, 0.0, -0.0, -0.07, -0.04, 2.31, -0.04, -0.04, 0.08, -0.06, 0.06, 0.06, -2.29, 0.18, 1.46, 0.05, 0.0, -0.0, -0.0, -0.0, -0.0, -0.0, -0.0, -0.0, -0.0, -0.0, -0.0, -0.0, 0.0, -0.02, 0.0, -0.0, -0.0, -0.0, -0.0, -0.0, -0.0, -0.0, -0.0, -0.0, -0.0, -0.0, -0.0, -0.03], "structure": {"cell_A": [[5.674, 0.0, 0.0], [0.0, 5.674, 0.0], [0.0, 0.0, 56.0]], "symbols": "O Co O Co O O Co Co O O Co O O Co Co O O Co O O Co Co O O Co O O Co Co O O Co O O Co Co O O Co O O Co Co O O Co O O Co Co O O Co O O Co Co O O Co O O Co Co O O Co O O Co Co O O Co O Co O Ca S Ca S Ca S Ca S Ca S Ca S Ca S Ca S Ca S Ca S Ca S Ca S Ca S Ca S", "substrate_atoms": 77, "positions_from_the_learned_potential_A": [[4.11, 5.67, 7.38], [2.84, 1.42, 7.49], [1.56, 2.84, 7.59], [-0.0, 5.67, 8.49], [2.84, 4.11, 9.39], [2.84, 1.56, 9.39], [1.42, 2.84, 9.49], [4.26, 2.84, 9.49], [-0.0, 1.56, 9.6], [-0.0, 4.11, 9.6], [2.84, 5.67, 10.49], [4.4, 2.84, 11.39], [1.27, 2.84, 11.39], [0.0, 4.26, 11.5], [5.67, 1.42, 11.5], [1.27, 5.67, 11.6], [4.4, 5.67, 11.6], [2.84, 2.84, 12.5], [0.0, 1.27, 13.4], [0.0, 4.4, 13.4], [4.26, 5.67, 13.5], [1.42, -0.0, 13.5], [2.84, 4.4, 13.61], [2.84, 1.27, 13.61], [0.0, 2.84, 14.51], [1.56, -0.0, 15.41], [4.11, -0.0, 15.41], [2.84, 1.42, 15.51], [2.84, 4.26, 15.51], [4.11, 2.84, 15.61], [1.56, 2.84, 15.61], [5.67, -0.0, 16.51], [2.84, 4.11, 17.41], [2.84, 1.56, 17.41], [1.42, 2.84, 17.52], [4.26, 2.84, 17.52], [0.0, 1.56, 17.62], [0.0, 4.11, 17.62], [2.84, -0.0, 18.52], [4.4, 2.84, 19.42], [1.27, 2.84, 19.42], [-0.0, 4.26, 19.52], [-0.0, 1.42, 19.52], [1.27, -0.0, 19.62], [4.4, -0.0, 19.62], [2.84, 2.84, 20.52], [0.0, 1.27, 21.42], [0.0, 4.4, 21.42], [4.26, 5.67, 21.53], [1.42, -0.0, 21.53], [2.84, 4.4, 21.63], [2.84, 1.27, 21.63], [0.0, 2.84, 22.53], [1.56, -0.0, 23.43], [4.11, 5.67, 23.43], [2.84, 1.42, 23.53], [2.84, 4.26, 23.53], [4.11, 2.84, 23.64], [1.56, 2.84, 23.64], [0.0, 0.0, 24.54], [2.84, 4.11, 25.44], [2.84, 1.56, 25.44], [1.42, 2.84, 25.54], [4.26, 2.84, 25.54], [0.0, 1.56, 25.64], [0.0, 4.11, 25.64], [2.84, 5.67, 26.54], [4.4, 2.84, 27.44], [1.27, 2.84, 27.44], [0.0, 4.26, 27.55], [-0.0, 1.42, 27.55], [1.27, 5.67, 27.65], [4.4, 5.67, 27.65], [2.84, 2.84, 28.55], [0.0, 4.4, 29.45], [1.42, 5.67, 29.55], [2.84, 1.27, 29.65], [1.45, 2.8, 48.54], [1.45, 5.64, 48.62], [1.45, 5.64, 45.78], [1.45, 2.8, 45.74], [1.45, 2.8, 42.92], [1.45, 5.64, 42.92], [1.45, 5.64, 40.07], [1.45, 2.8, 40.07], [1.45, 2.8, 37.21], [1.45, 5.64, 37.21], [1.45, 5.63, 34.41], [1.45, 2.8, 34.37], [1.46, 2.74, 31.43], [1.43, 5.57, 31.68], [4.29, 5.64, 48.54], [4.29, 2.8, 48.62], [4.29, 2.8, 45.78], [4.29, 5.64, 45.74], [4.29, 5.64, 42.92], [4.29, 2.8, 42.92], [4.29, 2.8, 40.07], [4.29, 5.64, 40.07], [4.29, 5.64, 37.21], [4.29, 2.8, 37.21], [4.29, 2.81, 34.32], [4.28, 5.65, 34.4], [4.28, 5.67, 31.04], [4.31, 2.86, 31.59]], "relaxed_positions_A": [[4.11, 5.67, 7.38], [2.84, 1.42, 7.49], [1.56, 2.84, 7.59], [0.0, 5.67, 8.49], [2.84, 4.11, 9.39], [2.84, 1.56, 9.39], [1.42, 2.84, 9.49], [4.26, 2.84, 9.49], [0.0, 1.56, 9.6], [0.0, 4.11, 9.6], [2.84, 5.67, 10.49], [4.4, 2.84, 11.39], [1.27, 2.84, 11.39], [0.0, 4.26, 11.5], [5.67, 1.42, 11.5], [1.27, 5.67, 11.6], [4.4, 5.67, 11.6], [2.84, 2.84, 12.5], [0.0, 1.27, 13.4], [0.0, 4.4, 13.4], [4.26, 5.67, 13.5], [1.42, 0.0, 13.5], [2.84, 4.4, 13.61], [2.84, 1.27, 13.61], [0.0, 2.84, 14.51], [1.56, 0.0, 15.41], [4.11, 0.0, 15.41], [2.84, 1.42, 15.51], [2.84, 4.26, 15.51], [4.11, 2.84, 15.61], [1.56, 2.84, 15.61], [5.67, 0.0, 16.51], [2.84, 4.11, 17.41], [2.84, 1.56, 17.41], [1.42, 2.84, 17.52], [4.26, 2.84, 17.52], [0.0, 1.56, 17.62], [0.0, 4.11, 17.62], [2.84, 0.0, 18.52], [4.4, 2.84, 19.42], [1.27, 2.84, 19.42], [0.0, 4.26, 19.52], [0.0, 1.42, 19.52], [1.27, 0.0, 19.62], [4.4, 0.0, 19.62], [2.84, 2.84, 20.52], [0.0, 1.27, 21.42], [0.0, 4.4, 21.42], [4.26, 5.67, 21.53], [1.42, 0.0, 21.53], [2.84, 4.4, 21.63], [2.84, 1.27, 21.63], [0.0, 2.84, 22.53], [1.56, 0.0, 23.43], [4.11, 5.67, 23.43], [2.84, 1.42, 23.53], [2.84, 4.26, 23.53], [4.11, 2.84, 23.64], [1.56, 2.84, 23.64], [0.0, -0.02, 24.54], [2.84, 4.1, 25.43], [2.83, 1.56, 25.43], [1.42, 2.84, 25.53], [4.25, 2.83, 25.54], [0.0, 1.58, 25.6], [-0.01, 4.09, 25.64], [2.9, 5.66, 26.57], [4.39, 2.81, 27.47], [1.32, 2.8, 27.42], [0.01, 4.22, 27.55], [-0.0, 1.37, 27.48], [1.26, 5.66, 27.59], [4.46, 5.65, 27.6], [2.87, 2.72, 28.65], [0.25, 4.18, 29.36], [0.99, 5.76, 29.46], [2.09, 1.41, 29.7], [0.58, 3.22, 48.41], [0.58, 6.06, 48.49], [0.58, 6.06, 45.65], [0.58, 3.22, 45.62], [0.58, 3.22, 42.79], [0.58, 6.06, 42.79], [0.58, 6.06, 39.94], [0.58, 3.22, 39.94], [0.58, 3.22, 37.09], [0.58, 6.06, 37.09], [0.59, 6.04, 34.33], [0.6, 3.2, 34.23], [0.64, 3.09, 31.27], [0.47, 5.95, 31.62], [3.42, 6.06, 48.41], [3.42, 3.22, 48.49], [3.42, 3.22, 45.65], [3.42, 6.06, 45.62], [3.42, 6.06, 42.79], [3.42, 3.22, 42.79], [3.42, 3.22, 39.94], [3.42, 6.06, 39.94], [3.42, 6.06, 37.09], [3.42, 3.22, 37.09], [3.43, 3.25, 34.18], [3.42, 6.08, 34.24], [3.39, 6.14, 31.39], [3.48, 3.36, 31.23]], "largest_force_eV_per_A": 0.219}, "notes_on_the_results": {"warnings": ["Alone, the slab of Co₃O₄ has states deep in its gap, as a face that isn't fully reconstructed does. Its bare levels, the dipole and the work may therefore be far from a real surface's, and so may the line-up where the crystals hardly bond.", "Relaxation hadn't settled in the joined cell (0.22 eV/Å)."]}, "run_times": ["structure search with the learned potential PET-MAD and D3 (105 atoms): 118 s on 16 vCPUs (AMD EPYC).", "r²SCAN+rVV10 potentials and edges of a bulk crystal in our DFT code, 2 runs (2 to 14 atoms): 4 to 15 s each on 16 vCPUs (AMD EPYC).", "HSE06 band edges of a bulk crystal in our DFT code, 2 runs (2 to 14 atoms): 10 to 31 s each on 16 vCPUs (AMD EPYC, Intel Xeon).", "r²SCAN+rVV10 relaxation of a slab in our DFT code, 6 runs (28 to 105 atoms): 59 to 4,300 s each on 16 vCPUs (AMD EPYC, Intel Xeon).", "r²SCAN+rVV10 single point of a slab in our DFT code, 3 runs (28 to 105 atoms): 16 to 481 s each on 16 vCPUs (Intel Xeon)."]}